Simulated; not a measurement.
{"formula": "In(SO4)(OH)", "space_group": "C2/c", "property": "effective masses", "method": {"name": "r²SCAN without spin–orbit coupling or phonons, as the bare bands' conductivity masses, averaged over each edge's carriers at 300 K", "program": "The DFT code and BoltzTraP2 26.3.1", "known_error": "In our tests against HSE06 with spin–orbit coupling, r²SCAN's mean masses were 8% off for the electrons of 12 semiconductors and 13% off for the holes of nine, which were mostly too light."}, "notes": ["A carrier's mass is the harmonic mean over directions.", "The distance to the next band is the least at one k-point, among the states within 0.1 eV of the edge.", "The remaining notes are on the crystal's structure and ground state.", "The gap in r²SCAN is typically 20 to 30% too narrow, by our tests."], "structure": {"cell": {"a": 7.757, "b": 7.36, "c": 7.725, "beta": 119.97}, "sites": [["In", "4c", 0.25, 0.25, 0], ["H", "4e", 0, 0.5141, 0.25], ["S", "4e", 0, 0.141, 0.25], ["O", "4e", 0, 0.6457, 0.25], ["O", "8f", 0.0921, 0.2626, 0.1672], ["O", "8f", 0.1532, 0.0272, 0.4107]], "relaxed_in": "r²SCAN", "starting_structure": "a guess, made by putting other elements into another crystal's structure, and relaxing or resizing it with learned potentials"}, "values": {"electron_mass_mₑ": 0.47, "electron_masses_by_direction_mₑ": {"at 19° from c": 0.41, "at 19° from the normal to the bc plane": 0.44, "along b": 0.57}, "electron_density_of_states_mass_mₑ": 0.46, "effective_density_of_conduction_states_at_300_K_per_cm3": 7.9e+18, "conduction_bottom_at": "Γ", "distance_to_the_next_conduction_band_eV": 3.2, "hole_mass_mₑ": 2.1, "hole_masses_by_direction_mₑ": {"at 14° from a": 1.3, "along b": 3.1, "at 14° from the normal to the ab plane": 3.5}, "hole_density_of_states_mass_mₑ": 2.3, "effective_density_of_valence_states_at_300_K_per_cm3": 8.7e+19, "valence_top_at": "Γ", "distance_to_the_next_valence_band_eV": 0.09}, "ground_state": {"method": "r²SCAN", "program": "dft", "energy_above_hull_meV_per_atom": 0, "magnetic_order": "none"}, "run_times": {"this_property": ["r²SCAN single point with band energies, 5 runs (16 atoms, 45 k-points): from 7 s (bands at 77 k-points) to 15 s (bands at 278 k-points) on 16 vCPUs (AMD EPYC), summing to 54 s.", "BoltzTraP2, band interpolation and Boltzmann transport (16 atoms, 6 bands, 595 irreducible k-points): 8 s on 4 vCPUs (AMD EPYC).", "Together these used 15 vCPU-minutes."]}}